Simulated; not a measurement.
{"formula": "Sr2Ni2Au", "space_group": "Immm", "property": "plasma frequency and Fermi velocity", "method": {"name": "r²SCAN", "program": "The DFT code and BoltzTraP2 26.3.1", "known_error": "In our tests on 28 metals, its plasma frequencies missed the measured ones by 13% in the median and were mostly too high, most of all in the magnets Fe and FeSn, at 1.7 and 2.6 times the measured."}, "notes": ["BoltzTraP2 interpolated the bands from 903 irreducible k-points. The sums over the Fermi surface are at 300 K, without spin–orbit coupling. The plasma frequency is Drude's, unscreened. All electrons are taken to have one mean free path λ, which isn't calculated. Correlations that make electrons heavier are left out.", "These are the figures of the magnetic order that is given, and can change much with that order."], "caution": "The crystal's structure or ground state is in some doubt; see the notes after the results.", "values": {"plasma_frequency_eV": 3.41, "rms_fermi_velocity_1e5_m_per_s": 4.45, "resistivity_times_mean_free_path_1e-16_ohm_m2": 20.1, "lowest_plasma_frequency_eV": 2.89, "highest_plasma_frequency_eV": 3.75, "resistivity_times_mean_free_path_along_best_axis_1e-16_ohm_m2": 17.0, "resistivity_times_mean_free_path_along_worst_axis_1e-16_ohm_m2": 29.7, "spin_polarisation_of_current_percent": 8}, "structure": {"cell": {"a": 4.492, "b": 5.276, "c": 9.161}, "sites": [["Sr", "4i", 0, 0, 0.3027], ["Ni", "4g", 0, 0.2627, 0], ["Au", "2b", 0, 0.5, 0.5]], "relaxed_in": "r²SCAN", "starting_structure": "a guess, made by putting other elements into a known structure and scaling its cell"}, "ground_state": {"method": "r²SCAN", "program": "dft", "energy_above_hull_meV_per_atom": 142, "magnetic_order": "ferromagnetic", "kind_of_order_is_decided_in_this_method": false}, "notes_on_the_results": {"notes": ["The plasma frequency is 3.75 eV along b, 3.54 along a and 2.89 along c, with a root mean square of 3.41.", "The resistivity times λ is 17.0 × 10⁻¹⁶ Ω m² along a, 17.6 along b and 29.7 along c, with a harmonic mean of 20.1.", "The mean plasma frequency is 2.51 eV for the majority spin and 2.32 eV for the minority spin, which add in squares. In these sums the two spins have 0.22 and 0.27 states per eV and atom, with root-mean-square velocities of 4.84 and 4.09 × 10⁵ m/s. With one relaxation time, the current's spin polarisation is 8%, in favour of the majority spin.", "The remaining notes are on the crystal's structure and ground state.", "The magnetic order is undecided, since the lowest states are too close to rank with confidence. DFT often gives a metal weak moments that the real one lacks, so this one's may not be real."]}, "run_times": {"this_property": ["r²SCAN single point with band energies, 5 runs (5 atoms, 784 k-points, spin-polarised): from 14 s (bands at 132 k-points) to 23 s (bands at 308 k-points) on 16 vCPUs (AMD EPYC), summing to 97 s.", "BoltzTraP2, band interpolation and Boltzmann transport, 3 runs (5 atoms, 8 bands): from 6 s (132 irreducible k-points) to 9 s (903 irreducible k-points) on 4 vCPUs (AMD EPYC), summing to 21 s.", "Together these used 27 vCPU-minutes."]}}